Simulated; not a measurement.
{"reaction": "SiHF2CH3 + HF → SiHF3 + CH4", "what": "Protolysis in the gas: the F of HF takes the place of CH3 on Si, and that leaves with its H.", "about": "One reaction of two uncharged molecules in the gas. The first is a precursor for atomic layer or chemical vapour deposition, a fragment of one or the product of its earlier exchanges, and the other a co-reactant, etchant, by-product or radical that it may meet. Such reactions run where doses overlap, and are only analogues of those on a surface. The reaction was listed by rule, so the same pair may react faster in another way, and its molecules may never have been made. Each is taken as a monomer, though some, such as BH3 and many of Al's, dimerise. Formulas show which atoms are joined, and no multiple bonds.", "method": {"program": "PySCF 2.15.1, in Gaussian basis sets with density fitting. Elements beyond Kr have scalar-relativistic core potentials, and lighter ones no relativity.", "search": "The learned potential OrbMol-v2 searched each molecule's shapes, conformers and spins. It sought the path from random guesses with the bonds half made, and by drawing the free molecules together, and followed each saddle down on both sides. Isomers of one complex are taken to interconvert freely.", "structures": "The lowest few forms of each molecule and the lowest path's saddles were relaxed in ωB97X-D3(BJ), in def2-TZVP with def2-SVP on C and H. So were that path's intermediates, and the reactants' complex and the deepest one where the potential binds them by over 34 kJ/mol, in one whole spin. That functional also gave the harmonic vibrations (by finite differences), the dipoles, the Mayer bond orders and the Hirshfeld charges, whose free atoms are spherical, spin-restricted Hartree–Fock ones.", "energies": "Single points on those structures in def2-TZVPD, with no counterpoise correction. ωB97M-V is the main method, and each molecule has the spin that is lowest in it. Open shells are unrestricted, and so is a singlet saddle, pair's complex or molecule with a partly filled d shell, where ωB97X-D3(BJ) finds that lower. Those states were tested for stability only in that functional, from which the others start. The d⁰ molecules of Cr, Ru and Os were tested too, unless a doubt says otherwise, but are taken as open shells only where all four functionals prefer that by 8 kJ/mol or more, since exact exchange favours it. Other singlet molecules are restricted and untested. r²SCAN has no exact exchange, and usually puts barriers too low. Spin–orbit coupling is left out, but for the levels of free O, OH and halogen atoms, which are from separate first-order PBE0 runs in our DFT code.", "CCSD(T)": "On restricted Hartree–Fock orbitals with a frozen core, in def2-TZVPP, plus MP2's change on going to def2-QZVPP. It isn't extrapolated to a complete basis. Transition metals' outer s and p shells, and the d shells of Ga to Br and In to I, are correlated in these valence bases with no counterpoise correction, which overbinds their saddles and complexes (by up to 26 kJ/mol, or 39%, in a few tests in MP2).", "thermal_terms": "Ideal gases at 1 bar, of rigid rotors with unscaled harmonic vibrations, each in one conformer. The entropy of modes under about 100 cm⁻¹ is damped by Grimme's formula. All the methods share these terms.", "rates": "Transition-state theory from the free reactants over each saddle, with Eckart's tunnelling. That is in series with their meeting, as hard spheres 5 Å across, and with the products' parting, by detailed balance with such a meeting (or for a single product, with its falling apart at kT/h). They're forward rates, in the limit of high pressure, with any complex in a steady state. An error of 10 kJ/mol changes one eightfold at 300 °C. The shared entropies' error can be tenfold too, and isn't in the spread."}, "known_errors": ["Against measurements on small molecules, ωB97M-V missed three of our five marks. Its reaction enthalpies are off by 7 kJ/mol on average (8%) in 27 cases with no transition metal, which passed, and by 20 (24%) in 14 with one, which missed. Its 16 rates of abstraction are off threefold on average, which passed. Its 12 other rates are off twentyfold, and their changes between like cases by 106%, which missed. The worst are its only two of transition metals: Ti(NMe2)4 with NH3 is ten million times too slow, for no known reason, and Fe(CO)4 with H2, which changes spin, 20,000 times too fast. Its 20 activation energies are off by 7 kJ/mol (42%), which missed. In that order CCSD(T), which lacks that Ti case, is off by 6%, 16%, elevenfold, eightfold and 21%. Four more cases have no calculated rate. Nearly all the rates are of silanes and germanes, and none is of Mo, W, Ru, Rh or Ir, nor of an exchange between centres, a silylation, an addition to an oxo or a transfer of O.", "In 47 random cases with a rate, most of them small, a separate search from other random starts gave one over ten times higher in 1 (2%), by 300,000 times, and over ten times lower in 2.", "DFT refines only the potential's lowest saddle for a stage, unless that fails. "], "molecules": {"SiHF2CH3": {"spin": "singlet", "reacting_bonds": ["Si–C 1.84 Å, order 1.14"], "charges_e": ["Si +0.52"], "dipole_D": 2.2, "symmetry_number": 1}, "HF": {"spin": "singlet", "reacting_bonds": ["H–F 0.93 Å, order 0.97"], "dipole_D": 1.9, "symmetry_number": 1}, "SiHF3": {"spin": "singlet", "reacting_bonds": ["Si–F 1.58 Å, order 1.16"], "charges_e": ["Si +0.61"], "dipole_D": 1.33, "symmetry_number": 3}, "CH4": {"spin": "singlet", "reacting_bonds": ["H–C 1.10 Å, order 1.00"], "dipole_D": 0.0, "symmetry_number": 12}}, "reaction_enthalpy_at_298_K_kJ_mol": {"ωB97M-V": -143.8, "PW6B95-D3(BJ)": -146.3, "PBE0-D3(BJ)": -136.3, "r²SCAN-D4": -149.6, "CCSD(T)": -148.2, "range": "13.3 kJ/mol, 9% of their mean size", "signs": "agree"}, "of_which_zero_point_kJ_mol": 4.8, "reaction_entropy_at_298_K_J_mol_K": -15.2, "ωB97M-V_reaction_free_energy_at_1_bar_kJ_mol": {"100 °C": -138.1, "200 °C": -136.3, "300 °C": -134.2, "400 °C": -131.9}, "paths": [{"whole_spin": "singlet", "tries": 192, "path": "The lowest found. A lower one may exist.", "stages": [{"saddle_between": "the reactants' complex and the products' complex, by descents in DFT", "imaginary_mode_cm-1": "972i", "enthalpy_over_the_free_reactants_at_298_K_kJ_mol": {"ωB97M-V": 127.3, "PW6B95-D3(BJ)": 126.2, "PBE0-D3(BJ)": 121.7, "r²SCAN-D4": 109.4, "CCSD(T)": 142.6, "range": "33.2 kJ/mol, 26% of their mean size", "signs": "agree"}, "of_which_zero_point_kJ_mol": 0.8, "entropy_at_298_K_J_mol_K": -148.4, "parting": ["Si–C 2.06 Å, order 0.72", "H–F 1.22 Å, order 0.36"], "forming": ["Si–F 1.90 Å, order 0.58", "H–C 1.32 Å, order 0.44"], "other_bonds_between_the_two": ["Si–H 1.79 Å, order 0.15"], "charge_on_the_first_reactants_atoms_e": 0.07, "structure_Å": "C 0.00 0.00 0.00; H 0.31 -0.68 -0.80; H -0.03 1.01 -0.44; H -1.02 -0.22 0.34; Si 0.98 -0.87 1.59; H 2.37 -1.35 1.51; F 0.30 -0.56 2.99; F 0.22 -2.25 1.22; F 1.69 0.89 1.59; H 0.87 0.69 0.71"}]}], "rates": {"°C": [100, 200, 300, 400], "log10_rate_constant_cm3_per_molecule_and_s": {"ωB97M-V": [-31.7, -27.9, -25.3, -23.5], "PW6B95-D3(BJ)": [-31.5, -27.8, -25.2, -23.4], "PBE0-D3(BJ)": [-30.9, -27.3, -24.8, -23.1], "r²SCAN-D4": [-29.2, -25.9, -23.7, -22.1], "CCSD(T)": [-33.8, -29.6, -26.7, -24.7], "range": [4.6, 3.7, 3.0, 2.6]}, "ωB97M-V_log10_chance_per_collision": [-22.4, -18.7, -16.2, -14.4], "ωB97M-V_limited_at_300_°C_by": "a saddle", "ωB97M-V_tunnelling_factor_at_the_highest_saddle": [1.9, 1.5, 1.3, 1.2]}, "run_times": ["search over shapes, conformers and spins, with the learned potential OrbMol-v2, 4 runs (2 to 8 atoms): 9 to 21 s each on 4 vCPUs (AMD EPYC, Intel Xeon).", "ωB97X-D3(BJ) relaxations and vibrations, and single points in four functionals, in PySCF, 4 runs (2 to 8 atoms): 10 to 122 s each on 4 vCPUs (AMD EPYC).", "search for a reaction's path, with the learned potential OrbMol-v2, 2 runs (10 atoms): 195 to 391 s each on 16 vCPUs (AMD EPYC).", "ωB97X-D3(BJ) saddle search and vibrations, and single points in four functionals, in PySCF (10 atoms): 496 s on 8 vCPUs (AMD EPYC).", "CCSD(T) in a triple-zeta basis, and MP2 in that and a quadruple-zeta one, in PySCF, 2 runs (8 to 10 atoms): 123 to 251 s each on 8 vCPUs (AMD EPYC, Intel Xeon).", "CCSD(T) in a triple-zeta basis, and MP2 in that and a quadruple-zeta one, in PySCF, 3 runs (2 to 5 atoms): 4 to 62 s each on 4 vCPUs (AMD EPYC)."]}